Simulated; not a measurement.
{"material": "R-3c Zr₃O(0001) on P-6c2 BaTiSi₃O₉(11-20)", "family": "metals on semiconductors and insulators", "design": {"substrate": "BaTiSi3O9", "film": "Zr3O", "fit": 1}, "method": "One abrupt interface between two stoichiometric slabs in vacuum, at 0 K, with the film strained to the substrate. Indices are on the axes of each space group's standard setting. Each crystal was relaxed beforehand in r²SCAN+rVV10 in VASP. The learned potential PET-MAD ranked its faces and endings, and with D3 chose the arrangement, and but for magnetic metals and some other magnets set the film's thinning and inner displacements and each slab's far face, which DFT holds as they are. r²SCAN+rVV10 in our DFT code (PAW, 480 eV, dipole correction) relaxed up to 6 Å on each side of the interface, and the same atoms of each slab alone, for up to three pairs of endings. The values are those of the pair with the highest work of separation less the cost of its two cuts, which is the potential's less what the bare slabs gain in DFT. Band edges are those of the unstrained bulk crystals in HSE06, plus any spin–orbit shift from r²SCAN in VASP, lined up by the atoms' potentials in each slab's middle, and followed to the interface along any field there.", "check_against_measurements": {"summary": "The barriers were compared with published measurements on 249 pairs, whatever face was measured and with a pair's two barriers related by its measured gap, and were 0.45 eV off for electrons and 0.53 for holes (root mean square), with the largest misses on wide gaps. Their differences between two substrates under one metal beat predicting none, though for electrons only narrowly without the gaps of over 5 eV, but those between two metals on one substrate didn't: they were 0.44 eV off against 0.38, though 70% of those measured at 0.2 eV or more had the right sign. The works were compared with those of 62 pairs, mostly from liquid drops on ceramics or glass and then raised by 28% (the median by which the solid metals' calculated surface energies exceed their liquids' measured surface tensions), and were 0.76 J/m² too high on average, most of all on nitrides, SiC and diamond, and their differences were worse than predicting none (1.04 against 0.54 J/m²). The dipole is unchecked. Where two metals' barriers were calculated to differ by 0.65 eV or more, the measured difference was typically a third of that, so a ranking of metals is the calculation's, and may not hold in real contacts. The 25 electron barriers that were calculated at 0.6 eV or less, with 1.5 eV or more for holes, were 0.5 eV too low on average. About a fifth of the library was added after this comparison: most of its magnets, ordered alloys and semimetals, every crystal of over 24 atoms, and those with Pr, Nd or a noble gas. Eleven electron barriers with those metals, seven of them Cr's, were then 0.77 eV off, or 0.43 without Cr on BN, which was 2.2 eV too low. Three more were stopped unfinished.", "properties": {"electron barrier": {"bar": "missed, with an error in a change of substrate of 0.63 eV, against a bar of 0.40 and 1.31 for predicting no change", "least_change_taken_as_resolved": "0.65 eV"}, "hole barrier": {"bar": "missed, with an error in a change of substrate of 0.80 eV, against a bar of 0.40 and 1.71 for predicting no change", "least_change_taken_as_resolved": "0.8 eV"}}, "failed": {"a barrier's change between two metals on one substrate": "an error of 0.44 eV, against a bar of 0.40 and 0.38 for predicting no change", "work of separation": "an error in a change of 1.04 J/m², against a bar of 0.45 and 0.54 for predicting no change"}}, "known_limit": "Against measurements of liquid metals on crystals with a gap, this method's works of separation did worse than predicting no change. They are those of ideal, clean faces, and can be many times the measured ones, above all on diamond, SiC and nitrides.", "warnings": ["Only those faces of BaTiSi₃O₉ that have small cells were tried, so it may have one of lower energy.", "Nothing tests how far the two crystals would react in time, or whether this interface could be grown. Other faces, endings or oxygen contents can give very different values."], "caution": "Some of these results are doubtful; see the notes after them.", "substrate": {"formula": "BaTiSi3O9", "space_group": "P-6c2", "lattice_lengths_A": [6.63, 6.63, 9.784], "face": "(11-20)", "cells_in_the_ending": 1, "outer_planes_before_relaxing": "O, SiO₃ at 0.6 Å, Si at 1.1 Å, O₄ at 1.5 Å (the cut goes through a plane of SiO₅, and leaves it partly filled, with O)", "on_the_relaxed_bare_face": "each element's outermost atom lies at a depth of 0.0 Å for O, 0.4 Å for Si, 1.6 Å for Ba and 2.0 Å for Ti", "hse06_gap_eV": 5.07, "r2scan_rvv10_gap_without_spin_orbit_coupling_eV": 3.72, "spin_orbit_coupling_included": true, "bare_ionisation_energy_eV": 9.11, "bare_electron_affinity_eV": 4.04}, "film": {"formula": "Zr3O", "space_group": "R-3c", "lattice_lengths_A": [5.644, 5.644, 15.541], "face": "(0001)", "cells_in_the_ending": 1, "outer_planes_before_relaxing": "Zr₃, O at 1.3 Å, Zr₃ at 2.6 Å", "on_the_relaxed_bare_face": "each element's outermost atom lies at a depth of 0.0 Å for Zr and 1.3 Å for O", "note": "The lattice lengths are the unstrained crystal's, and the bare levels the strained film's.", "bare_work_function_eV": 4.38}, "fit": "4 cells of Zr₃O(0001) on 1 of BaTiSi₃O₉(11-20), with [10-10] along [0001], in 112.4 Å² and 248 atoms; the film is strained by +1.7% and +0.1% in the plane and −0.5% along its normal", "values": {"electron_barrier_eV": 0.52, "hole_barrier_eV": 4.54, "work_of_separation_J_per_m2": 2.29, "shortest_distance_across_A": 2.17, "interface_dipole_eV": -0.19}, "standard_errors": {"electron_barrier_eV": 0.2, "hole_barrier_eV": 0.2, "interface_dipole_eV": 0.2}, "definitions": {"electron_barrier_eV": "The substrate's conduction edge less the Fermi level.", "hole_barrier_eV": "The Fermi level less the substrate's valence edge.", "work_of_separation_J_per_m2": "The energy to part the interface into two relaxed slabs, with the film still strained.", "shortest_distance_across_A": "The shortest distance between an atom of the substrate and one of the film.", "interface_dipole_eV": "How far joining raises the film's levels against the substrate's, from where a common vacuum level puts them.", "standard_errors": "Rough allowances for tied endings, a field in a slab, charge in r²SCAN's bands or a semimetal's gap on the k-mesh. They aren't statistical, and leave out the method's own error."}, "search": ["the learned potential PET-MAD, with D3's dispersion, relaxed 32 placings of 2 pairs of endings, and has a work of separation of 2.44 J/m² for this one", "BaTiSi₃O₉ ends, before relaxing and in one cell of its face, in O, SiO₃ at 0.6 Å, Si at 1.1 Å, O₄ at 1.5 Å (the cut goes through a plane of SiO₅, and leaves it partly filled, with O)", "Zr₃O ends, before relaxing and in one cell of its face, in Zr₃, O at 1.3 Å, Zr₃ at 2.6 Å"], "other_endings": ["in the same DFT with Zr₃O ending in O, Zr₃ at 1.3 Å, O at 2.6 Å, which ranks 0.68 J/m² behind: electron barrier 0.51 eV, hole barrier 4.56 eV, dipole −0.55 eV and work of separation 1.62 J/m², with a bare work function of 4.00 eV for Zr₃O and O–Ti nearest across (its joined cell's furthest atom, of O, moved 1.17 Å; less sure, for a field in a slab, states deep in a bare slab's gap and a rearranged bare slab)"], "bonding": "shortest distance across 2.17 Å (Zr–O, the film's atom first); contacts within 1.17 times their covalent radii and 0.7 Å of both atoms' shortest: Zr–O 15.1 per nm² at 2.17–2.54 Å, Zr–Si 7.1 per nm² at 2.68–2.95 Å", "structure": {"cell_A": [[9.784, 0.0, 0.0], [0.0, 11.484, 0.0], [0.0, 0.0, 48.0]], "symbols": "O O O Si O Si O O O O Si O Ba Ba Ti Ti O Si O O O O O Si O O O Si Si O O O Si O O O O O Si O Ba Ba Ti Ti O Si O O O O O Si O O O Si Si O O O Si O O O O O Si O Ba Ba Ti Ti O Si O O O O O Si O O O Si Si O O O Si O O O O O Si O Ba Ba Ti Ti O Si O O O O O Si O O O Si Si O O O Si O O O O O Si O Ba Ba Ti Ti O Si O O O O O Si O O O Si Si O O O Si O O O O O Si O Ba Ba Ti Ti O Si O O O O Si O Si O O O O Zr Zr Zr O Zr Zr Zr O Zr Zr Zr O Zr Zr Zr O Zr Zr Zr O Zr Zr Zr O Zr Zr Zr O Zr Zr Zr O Zr Zr Zr O Zr Zr Zr O Zr Zr Zr O Zr Zr Zr O Zr Zr Zr O Zr Zr Zr O Zr Zr Zr O Zr Zr Zr O Zr Zr Zr O Zr Zr Zr O Zr Zr Zr O Zr Zr Zr", "substrate_atoms": 168, "positions_from_the_learned_potential_A": [[2.42, 4.18, 7.16], [1.1, 7.5, 8.44], [3.82, 7.52, 8.48], [2.44, 3.46, 8.5], [2.45, 9.84, 8.63], [2.45, 8.19, 8.88], [1.12, 0.6, 9.33], [3.76, 0.61, 9.32], [3.79, 3.26, 9.37], [1.11, 3.25, 9.38], [2.45, 11.14, 9.55], [7.34, 6.98, 9.73], [9.76, 5.99, 9.9], [4.93, 5.97, 9.92], [0.19, 1.86, 10.29], [4.69, 1.87, 10.29], [2.43, 8.07, 10.59], [7.32, 11.1, 10.7], [6.05, 3.13, 10.75], [8.64, 3.15, 10.76], [8.68, 0.39, 10.82], [5.97, 0.37, 10.86], [2.45, 10.68, 11.15], [7.34, 7.9, 11.02], [7.34, 9.55, 10.63], [1.11, 1.81, 11.85], [3.77, 1.83, 11.84], [7.34, 3.36, 11.7], [2.44, 9.14, 11.78], [8.7, 7.67, 11.87], [5.99, 7.66, 11.87], [2.43, 4.14, 12.0], [2.44, 2.58, 12.36], [7.33, 4.86, 12.39], [1.1, 6.29, 12.58], [3.8, 6.27, 12.58], [3.77, 9.07, 12.71], [1.12, 9.08, 12.72], [2.45, 5.51, 12.95], [7.34, 2.32, 12.99], [0.09, 11.33, 13.62], [4.79, 11.33, 13.61], [0.01, 7.64, 13.4], [4.89, 7.64, 13.4], [2.45, 2.31, 13.95], [7.34, 5.48, 13.92], [6.0, 9.08, 14.19], [8.68, 9.08, 14.19], [8.68, 6.3, 14.3], [6.0, 6.3, 14.3], [2.45, 4.95, 14.49], [7.34, 2.57, 14.64], [7.34, 4.18, 14.94], [1.1, 7.59, 15.05], [3.79, 7.59, 15.05], [7.34, 9.17, 15.07], [2.45, 3.43, 15.14], [8.68, 1.85, 15.16], [6.0, 1.85, 15.16], [2.45, 9.92, 15.27], [2.45, 8.31, 15.57], [7.34, 10.69, 15.72], [1.1, 0.56, 15.91], [3.79, 0.56, 15.91], [3.79, 3.33, 16.02], [1.1, 3.33, 16.02], [2.45, 11.23, 16.26], [7.34, 8.1, 16.32], [0.0, 5.74, 16.76], [4.89, 5.74, 16.76], [0.0, 1.91, 16.76], [4.89, 1.91, 16.76], [2.45, 8.1, 17.21], [7.34, 11.23, 17.26], [6.0, 3.33, 17.51], [8.68, 3.33, 17.51], [8.68, 0.56, 17.62], [6.0, 0.56, 17.62], [2.45, 10.69, 17.81], [7.34, 8.31, 17.95], [7.34, 9.92, 18.25], [1.1, 1.85, 18.36], [3.79, 1.85, 18.36], [7.34, 3.43, 18.39], [2.45, 9.17, 18.45], [8.68, 7.59, 18.47], [6.0, 7.59, 18.47], [2.45, 4.18, 18.59], [2.45, 2.57, 18.89], [7.34, 4.95, 19.03], [1.1, 6.3, 19.22], [3.79, 6.3, 19.22], [3.79, 9.08, 19.33], [1.1, 9.08, 19.33], [2.45, 5.49, 19.58], [7.34, 2.36, 19.63], [0.0, 0.0, 20.08], [4.89, 0.0, 20.08], [0.0, 7.66, 20.08], [4.89, 7.66, 20.08], [2.45, 2.36, 20.52], [7.34, 5.49, 20.58], [6.0, 9.08, 20.82], [8.68, 9.08, 20.82], [8.68, 6.3, 20.93], [6.0, 6.3, 20.93], [2.45, 4.95, 21.12], [7.34, 2.57, 21.27], [7.34, 4.18, 21.57], [1.1, 7.59, 21.68], [3.79, 7.59, 21.68], [7.34, 9.17, 21.7], [2.45, 3.43, 21.77], [8.68, 1.85, 21.79], [6.0, 1.85, 21.79], [2.45, 9.92, 21.9], [2.45, 8.31, 22.2], [7.34, 10.69, 22.35], [1.1, 0.56, 22.54], [3.79, 0.56, 22.54], [3.79, 3.33, 22.65], [1.1, 3.33, 22.65], [2.44, 11.23, 22.87], [7.3, 8.08, 22.97], [9.77, 5.77, 23.25], [4.9, 5.79, 23.29], [0.0, 1.97, 23.37], [4.88, 1.95, 23.35], [2.54, 8.01, 23.84], [7.35, 11.22, 23.89], [5.98, 3.4, 23.98], [8.68, 3.42, 24.09], [8.68, 0.59, 24.2], [5.98, 0.53, 24.21], [2.43, 10.62, 24.43], [7.38, 8.24, 24.62], [7.42, 9.87, 24.84], [1.13, 2.09, 25.06], [3.77, 2.05, 25.04], [7.29, 3.43, 24.88], [2.45, 9.08, 25.05], [8.7, 7.48, 25.16], [6.06, 7.56, 25.29], [2.52, 4.34, 25.84], [2.47, 2.68, 25.8], [7.18, 4.86, 25.69], [1.28, 6.32, 27.17], [3.92, 6.36, 26.97], [3.73, 9.11, 26.03], [1.14, 8.87, 25.91], [2.63, 5.32, 27.23], [7.22, 2.27, 25.99], [0.36, 11.36, 26.22], [4.72, 0.08, 26.41], [9.73, 7.66, 26.88], [4.94, 7.94, 26.83], [2.5, 2.17, 27.39], [7.4, 5.02, 27.27], [6.13, 9.38, 27.37], [8.81, 9.29, 27.41], [8.39, 6.23, 27.65], [6.13, 5.31, 28.27], [7.6, 1.78, 27.48], [7.86, 3.57, 27.96], [7.49, 10.18, 27.84], [9.02, 1.53, 28.38], [6.26, 1.66, 28.5], [7.53, 0.12, 26.97], [4.39, 8.25, 40.84], [4.4, 6.42, 39.85], [2.8, 9.14, 39.84], [5.93, 9.19, 39.83], [6.01, 5.39, 38.58], [7.59, 4.4, 37.33], [4.37, 4.5, 37.35], [6.05, 7.27, 37.35], [2.75, 11.13, 36.07], [2.78, 9.23, 34.78], [6.0, 9.15, 34.78], [4.33, 6.36, 34.77], [4.34, 8.26, 33.51], [5.9, 7.25, 32.24], [2.74, 7.41, 32.12], [4.38, 10.17, 32.28], [5.94, 5.46, 30.91], [5.99, 3.53, 29.62], [4.35, 6.3, 29.38], [7.54, 6.53, 29.68], [4.39, 2.5, 40.84], [4.4, 0.68, 39.85], [2.8, 3.39, 39.84], [5.93, 3.45, 39.83], [6.01, 11.13, 38.58], [7.59, 10.15, 37.33], [4.37, 10.24, 37.35], [6.05, 1.52, 37.35], [2.75, 5.38, 36.07], [2.78, 3.49, 34.78], [6.0, 3.41, 34.78], [4.33, 0.62, 34.77], [4.36, 2.54, 33.49], [5.98, 1.54, 32.31], [2.75, 1.67, 32.14], [4.4, 4.43, 32.18], [5.98, 11.08, 31.07], [5.78, 9.17, 29.65], [4.51, 0.64, 29.82], [7.71, 0.47, 29.96], [9.28, 11.12, 40.84], [9.29, 9.29, 39.85], [7.69, 0.52, 39.84], [1.04, 0.58, 39.83], [1.12, 8.26, 38.58], [2.7, 7.27, 37.33], [9.27, 7.37, 37.35], [1.16, 10.14, 37.35], [7.64, 2.51, 36.07], [7.67, 0.62, 34.78], [1.11, 0.54, 34.78], [9.22, 9.24, 34.77], [9.27, 11.13, 33.5], [1.05, 10.18, 32.17], [7.6, 10.13, 32.31], [9.36, 1.56, 32.26], [1.1, 8.25, 30.91], [1.1, 6.43, 29.43], [9.39, 9.22, 29.59], [2.74, 9.33, 29.65], [9.28, 5.38, 40.84], [9.29, 3.55, 39.85], [7.69, 6.26, 39.84], [1.04, 6.32, 39.83], [1.12, 2.52, 38.58], [2.7, 1.53, 37.33], [9.27, 1.63, 37.35], [1.16, 4.4, 37.35], [7.64, 8.25, 36.07], [7.67, 6.36, 34.78], [1.11, 6.28, 34.78], [9.22, 3.49, 34.77], [9.27, 5.38, 33.46], [1.13, 4.45, 32.13], [7.65, 4.47, 32.13], [9.33, 7.28, 32.19], [1.17, 2.58, 30.87], [1.06, 0.66, 29.66], [9.31, 3.43, 29.67], [2.67, 3.36, 29.29]], "relaxed_positions_A": [[2.42, 4.18, 7.16], [1.1, 7.5, 8.44], [3.82, 7.52, 8.48], [2.44, 3.46, 8.5], [2.45, 9.84, 8.63], [2.45, 8.19, 8.88], [1.12, 0.6, 9.33], [3.76, 0.61, 9.32], [3.79, 3.26, 9.37], [1.11, 3.25, 9.38], [2.45, 11.14, 9.55], [7.34, 6.98, 9.73], [9.76, 5.99, 9.9], [4.93, 5.97, 9.92], [0.19, 1.86, 10.29], [4.69, 1.87, 10.29], [2.43, 8.07, 10.59], [7.32, 11.1, 10.7], [6.05, 3.13, 10.75], [8.64, 3.15, 10.76], [8.68, 0.39, 10.82], [5.97, 0.37, 10.86], [2.45, 10.68, 11.15], [7.34, 7.9, 11.02], [7.34, 9.55, 10.63], [1.11, 1.81, 11.85], [3.77, 1.83, 11.84], [7.34, 3.36, 11.7], [2.44, 9.14, 11.78], [8.7, 7.67, 11.87], [5.99, 7.66, 11.87], [2.43, 4.14, 12.0], [2.44, 2.58, 12.36], [7.33, 4.86, 12.39], [1.1, 6.29, 12.58], [3.8, 6.27, 12.58], [3.77, 9.07, 12.71], [1.12, 9.08, 12.72], [2.45, 5.51, 12.95], [7.34, 2.32, 12.99], [0.09, 11.33, 13.62], [4.79, 11.33, 13.61], [0.01, 7.64, 13.4], [4.89, 7.64, 13.4], [2.45, 2.31, 13.95], [7.34, 5.48, 13.92], [6.0, 9.08, 14.19], [8.68, 9.08, 14.19], [8.68, 6.3, 14.3], [6.0, 6.3, 14.3], [2.45, 4.95, 14.49], [7.34, 2.57, 14.64], [7.34, 4.18, 14.94], [1.1, 7.59, 15.05], [3.79, 7.59, 15.05], [7.34, 9.17, 15.07], [2.45, 3.43, 15.14], [8.68, 1.85, 15.16], [6.0, 1.85, 15.16], [2.45, 9.92, 15.27], [2.45, 8.31, 15.57], [7.34, 10.69, 15.72], [1.1, 0.56, 15.91], [3.79, 0.56, 15.91], [3.79, 3.33, 16.02], [1.1, 3.33, 16.02], [2.45, 11.23, 16.26], [7.34, 8.1, 16.32], [0.0, 5.74, 16.76], [4.89, 5.74, 16.76], [0.0, 1.91, 16.76], [4.89, 1.91, 16.76], [2.45, 8.1, 17.21], [7.34, 11.23, 17.26], [6.0, 3.33, 17.51], [8.68, 3.33, 17.51], [8.68, 0.56, 17.62], [6.0, 0.56, 17.62], [2.45, 10.69, 17.81], [7.34, 8.31, 17.95], [7.34, 9.92, 18.25], [1.1, 1.85, 18.36], [3.79, 1.85, 18.36], [7.34, 3.43, 18.39], [2.45, 9.17, 18.45], [8.68, 7.59, 18.47], [6.0, 7.59, 18.47], [2.45, 4.18, 18.59], [2.45, 2.57, 18.89], [7.34, 4.95, 19.03], [1.1, 6.3, 19.22], [3.79, 6.3, 19.22], [3.79, 9.08, 19.33], [1.1, 9.08, 19.33], [2.45, 5.49, 19.58], [7.34, 2.36, 19.63], [0.0, 0.0, 20.08], [4.89, 0.0, 20.08], [0.0, 7.66, 20.08], [4.89, 7.66, 20.08], [2.45, 2.36, 20.52], [7.34, 5.49, 20.58], [6.0, 9.08, 20.82], [8.68, 9.08, 20.82], [8.68, 6.3, 20.93], [6.0, 6.3, 20.93], [2.45, 4.95, 21.12], [7.34, 2.57, 21.27], [7.34, 4.18, 21.57], [1.1, 7.59, 21.68], [3.79, 7.59, 21.68], [7.34, 9.17, 21.7], [2.45, 3.43, 21.77], [8.68, 1.85, 21.79], [6.0, 1.85, 21.79], [2.45, 9.92, 21.9], [2.45, 8.31, 22.2], [7.34, 10.69, 22.35], [1.1, 0.56, 22.54], [3.79, 0.56, 22.54], [3.79, 3.33, 22.65], [1.1, 3.33, 22.65], [2.44, 11.24, 22.88], [7.31, 8.06, 22.95], [9.78, 5.76, 23.3], [4.9, 5.77, 23.35], [0.01, 1.96, 23.41], [4.87, 1.94, 23.39], [2.54, 8.01, 23.83], [7.35, 11.21, 23.9], [5.98, 3.4, 23.98], [8.68, 3.45, 24.09], [8.68, 0.58, 24.2], [5.98, 0.52, 24.2], [2.42, 10.62, 24.43], [7.37, 8.23, 24.6], [7.41, 9.85, 24.83], [1.14, 2.08, 25.08], [3.77, 2.06, 25.06], [7.3, 3.44, 24.88], [2.44, 9.08, 25.06], [8.69, 7.47, 25.14], [6.03, 7.56, 25.23], [2.51, 4.34, 25.86], [2.46, 2.67, 25.85], [7.15, 4.86, 25.7], [1.25, 6.28, 27.19], [3.89, 6.35, 26.99], [3.72, 9.1, 26.03], [1.11, 8.85, 25.88], [2.61, 5.29, 27.26], [7.25, 2.25, 25.95], [0.36, 11.33, 26.27], [4.71, 0.07, 26.43], [9.73, 7.65, 26.91], [4.94, 7.91, 26.84], [2.5, 2.16, 27.43], [7.38, 5.02, 27.28], [6.14, 9.33, 27.35], [8.76, 9.28, 27.41], [8.36, 6.25, 27.63], [6.12, 5.3, 28.29], [7.6, 1.77, 27.45], [7.86, 3.58, 27.93], [7.46, 10.19, 27.86], [9.02, 1.56, 28.33], [6.24, 1.67, 28.43], [7.52, 0.1, 26.94], [4.38, 8.23, 40.83], [4.39, 6.4, 39.84], [2.79, 9.12, 39.83], [5.93, 9.17, 39.82], [6.0, 5.37, 38.57], [7.58, 4.39, 37.32], [4.37, 4.48, 37.33], [6.04, 7.25, 37.34], [2.74, 11.11, 36.05], [2.77, 9.22, 34.77], [6.0, 9.13, 34.76], [4.32, 6.35, 34.76], [4.33, 8.23, 33.48], [5.88, 7.25, 32.19], [2.74, 7.37, 32.11], [4.39, 10.16, 32.27], [5.94, 5.43, 30.89], [6.0, 3.46, 29.65], [4.4, 6.25, 29.4], [7.55, 6.53, 29.67], [4.38, 2.49, 40.83], [4.39, 0.66, 39.84], [2.79, 3.38, 39.83], [5.93, 3.43, 39.82], [6.0, 11.11, 38.57], [7.58, 10.13, 37.32], [4.37, 10.22, 37.33], [6.04, 1.51, 37.34], [2.74, 5.37, 36.05], [2.77, 3.47, 34.77], [6.0, 3.39, 34.76], [4.32, 0.61, 34.76], [4.36, 2.5, 33.46], [5.99, 1.53, 32.25], [2.76, 1.65, 32.11], [4.4, 4.4, 32.16], [6.0, 11.05, 31.03], [5.76, 9.14, 29.66], [4.43, 0.58, 29.8], [7.72, 0.46, 29.95], [9.27, 11.1, 40.83], [9.28, 9.27, 39.84], [7.68, 0.51, 39.83], [1.03, 0.56, 39.82], [1.11, 8.24, 38.57], [2.69, 7.26, 37.32], [9.26, 7.35, 37.33], [1.15, 10.12, 37.34], [7.63, 2.5, 36.05], [7.66, 0.6, 34.77], [1.1, 0.52, 34.76], [9.21, 9.22, 34.76], [9.25, 11.11, 33.49], [1.04, 10.17, 32.16], [7.6, 10.13, 32.27], [9.37, 1.54, 32.24], [1.1, 8.24, 30.89], [1.07, 6.43, 29.47], [9.33, 9.21, 29.58], [2.69, 9.34, 29.63], [9.27, 5.36, 40.83], [9.28, 3.53, 39.84], [7.68, 6.25, 39.83], [1.03, 6.3, 39.82], [1.11, 2.5, 38.57], [2.69, 1.52, 37.32], [9.26, 1.61, 37.33], [1.15, 4.38, 37.34], [7.63, 8.24, 36.05], [7.66, 6.34, 34.77], [1.1, 6.26, 34.76], [9.21, 3.48, 34.76], [9.25, 5.37, 33.45], [1.09, 4.43, 32.16], [7.62, 4.52, 32.11], [9.34, 7.26, 32.18], [1.14, 2.57, 30.9], [1.09, 0.65, 29.62], [9.23, 3.38, 29.69], [2.65, 3.39, 29.38]], "largest_force_eV_per_A": 0.077}, "notes_on_the_results": {"warnings": ["Alone, the slab of BaTiSi₃O₉ has states deep in its gap, as a face that isn't fully reconstructed does. Its bare levels, the dipole and the work may therefore be far from a real surface's, and so may the line-up where the crystals hardly bond.", "The Fermi level has reached r²SCAN's own conduction band, whose carriers hold it back, so the barriers are less sure. The edges are read just behind the relaxed atoms.", "The joined cell has rearranged, moving an atom of O in BaTiSi₃O₉ by 2.2 Å, and another search could end elsewhere.", "Alone, the slab of BaTiSi₃O₉ has rearranged, moving an atom of O by 1.8 Å, much as in the joined cell. Its bare levels are that slab's, and the work is measured against it."]}, "run_times": ["structure search with the learned potential PET-MAD and D3 (248 atoms): 1,115 s on 16 vCPUs (AMD EPYC).", "r²SCAN+rVV10 potentials and edges of a bulk crystal in our DFT code (28 atoms): 8 s on 16 vCPUs (AMD EPYC).", "HSE06 band edges of a bulk crystal in our DFT code (28 atoms): 24 s on 60 vCPUs (Intel Xeon).", "r²SCAN+rVV10 relaxation of a slab in our DFT code, 5 runs (80 to 248 atoms): 49 to 1,867 s each on 16 vCPUs (AMD EPYC, Intel Xeon).", "r²SCAN+rVV10 single point of a slab in our DFT code, 2 runs (248 atoms): 427 to 729 s each on 60 vCPUs (AMD EPYC, Intel Xeon).", "r²SCAN+rVV10 single point of a slab in our DFT code, 3 runs (80 to 168 atoms): 42 to 310 s each on 16 vCPUs (AMD EPYC)."]}